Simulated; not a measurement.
{"formula": "CmTc2O8", "space_group": "Fm-3m", "property": "magnetic ground state among collinear orders", "method": {"name": "r²SCAN", "program": "dft", "known_error": "On compounds of Ce, Yb and the actinides in our tests, it told rightly whether a magnet has a net moment or is an antiferromagnet in 29 of 41, and gave moments to 30 of 43 that have no magnetic order."}, "notes": ["The moments are spins alone, and a site's is that within a sphere whose radius is about 0.4 of its atom's shortest bond.", "The values with spin–orbit coupling rest on a further run, with no atom moved and the spins started along c. All the others leave it out.", "Nearly all the compounds of Cm from which the hull is built are copies of like elements' compounds, so a missing competing phase is likelier than usual.", "Without a U, r²SCAN can turn an insulating oxide or halide with moments into a metal.", "r²SCAN can choose the wrong magnetic order in a metal."], "caution": "Some of these results are doubtful; see the notes after them.", "values": {"magnetic_order": "ferromagnetic", "kind_of_order_is_decided_in_this_method": true, "net_moment_μB_per_formula_unit": 6.35, "magnetisation_T": 0.34, "site_moments_μB": {"Cm": 6.46, "Tc": -0.12}, "spin_polarisation_at_fermi_level_percent": -59, "with_spin_orbit": {"sizes_of_spin_moments_μB": {"Cm": 6.28}, "net_spin_moment_μB_per_formula_unit": 6.31}, "without_it_on_the_same_k_points": {"sizes_of_spin_moments_μB": {"Cm": 6.46}, "net_spin_moment_μB_per_formula_unit": 6.48}, "list_of_orders": [{"order": "parallel spins", "energy_meV_per_magnetic_atom": 0}, {"order": "spins opposed in 1/4 of the Cm–Cm pairs at 6.78 Å", "energy_meV_per_magnetic_atom": 7.5}, {"order": "spins opposed in 2/3 of the Cm–Cm pairs at 6.78 Å", "energy_meV_per_magnetic_atom": 19.8}, {"order": "spins opposed in half of the Cm–Cm pairs at 6.78 Å", "energy_meV_per_magnetic_atom": 22}]}, "structure": {"cell": {"a": 9.589}, "sites": [["Cm", "4a", 0, 0, 0], ["Tc", "8c", 0.25, 0.25, 0.25], ["O", "32f", 0.1458, 0.1458, 0.1458]], "relaxed_in": "r²SCAN", "starting_structure": "a guess, made by putting other elements into another crystal's structure, with its cell estimated from like compounds, by learned potentials and a fit to DFT's volumes"}, "ground_state": {"method": "r²SCAN", "program": "dft", "energy_above_hull_meV_per_atom": 0}, "notes_on_the_results": {"notes": ["By their coarse meshes of k-points, the list's energies can be several meV off.", "The polarisation is averaged over about 0.1 eV, and is negative since it favours the minority spin.", "This is the lowest state found from eight collinear starts. The list's distances and energies, per Cm, are from rougher runs with fewer k-points, on the structure relaxed from parallel spins. An order that turns over less often, as with two layers up and two down, or unevenly, as with one spin in four, lies closer to parallel spins, at +7.5 meV per Cm in the rougher runs, but isn't counted as the best other state.", "The ground state's Fermi level lies about 0.5 eV above a gap of about 1.9 eV, with 1 electron between them for every 11 atoms."]}}